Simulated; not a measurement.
{"formula": "YRhSn3", "space_group": "I4mm", "property": "electric field gradients and quadrupole couplings", "method": {"name": "r²SCAN", "program": "dft", "known_error": "In our tests on 74 crystals, 83 quadrupole couplings of various elements lay typically 10% from the measured ones, and within 25% four times in five, though small ones can be far off."}, "notes": ["The gradients are for atoms at rest. Vzz is the tensor's principal value of largest size. A site's number counts its element's sites in the structure's order.", "Spin–orbit coupling is left out, which can move the gradients at and beside Sn. In our tests it moved some heavy elements' by next to nothing, and Bi's in Bi₂Se₃ by over half."], "caution": "Some of these results are doubtful; see the notes after them.", "structure": {"cell": {"a": 4.714, "c": 10.949}, "sites": [["Y", "2a", 0, 0, 0], ["Rh", "2a", 0, 0, 0.3242], ["Sn", "2a", 0, 0, 0.5529], ["Sn", "4b", 0, 0.5, 0.23]], "relaxed_in": "r²SCAN", "starting_structure": "a guess, made by putting other elements into a structure that a learned potential had relaxed, and scaling its cell"}, "values": {"sites": {"Y": {"Vzz_1e21_V_per_m2": -0.07, "asymmetry": 0.0}, "Rh": {"Vzz_1e21_V_per_m2": -2.92, "asymmetry": 0.0, "Vzz_axis": "along c (towards a neighbouring Sn)"}, "Sn1": {"Vzz_1e21_V_per_m2": -13.8, "asymmetry": 0.0}, "Sn2": {"Vzz_1e21_V_per_m2": 22.5, "asymmetry": 0.6}}}, "ground_state": {"method": "r²SCAN", "program": "dft", "energy_above_hull_meV_per_atom": 171, "magnetic_order": "none"}, "notes_on_the_results": {"notes": ["By Löwdin's projections, Rh's d orbitals hold 8.54 electrons, and dxy + dx²−y² − (dxz + dyz)/2 − dz² is −0.04, with z along the axis of Vzz. These counts move charge from anions to cations, so they compare only between sites with like neighbours, and to about 0.03 electron. A positive imbalance makes Vzz more positive, but uneven p orbitals, which aren't counted, often outweigh it.", "At Y, Sn1 and Sn2, a coarser mesh of k-points may change the gradient by up to a quarter, or by 0.04 × 10²¹ V/m² where it is small."]}, "run_times": {"this_property": ["r²SCAN single point with electric field gradients (5 atoms, 3,888 k-points): 7 s on 16 vCPUs (AMD EPYC).", "r²SCAN single point with electric field gradients (5 atoms, 1,600 k-points): 16 s on 4 vCPUs (AMD EPYC).", "r²SCAN single point (5 atoms, 864 k-points): 14 s on 4 vCPUs (AMD EPYC).", "Together these used 3.9 vCPU-minutes."]}}